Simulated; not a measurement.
{"film": "amorphous Ga–Zn oxide (Ga:Zn = 5:1)", "defect": "one F in place of an O", "series": "F atoms in place of O in amorphous Ga–Zn oxide (Ga:Zn = 5:1), from site to site", "method": "Plane-wave PAW DFT in our DFT code, at the one k-point (¼, ¼, ¼) and at the film's own fixed lattice. r²SCAN found the structures, with the middle of a smooth cutoff at 330 eV in the searches and then at 540 eV. HSE06, DD-PBE0 and HISS are single points at those structures, at 510 eV. DD-PBE0 has 1/ε∞ = 0.309 of exact exchange, by the film's calculated ε∞, and HISS is a double range-separated hybrid. An even number of electrons was relaxed without spin, and then tested for a lower magnetic state in r²SCAN, but not in the hybrids. \"HSE06, relaxed\" is no single point, but has each structure converged again in HSE06. At each charge DFT relaxed starting structures about the site. Where a first round of those gave a form of the wanted sort, with an even number of electrons, a learned potential proposed more. The lowest form of that sort was taken, which needn't be the lowest in the cell. Where hops were searched, it then settled, step by step, into any lower minimum that it reaches with its charge kept, either over less than 0.2 eV or, if that minimum is no hop away, by a way no higher than its lowest hop. The film wasn't annealed about it. At +1 it's the ion F⁻ at the chosen O's site, or within 2.5 Å of it. At −1, r²SCAN searched for a form that traps two further electrons on metals, of which one lies within 4.2 Å of that site or of the ion. Where there is none, or the level (+1/−1) lies over the conduction edge, it's a shallow donor as far as this search shows, and any such trap is at most metastable. Its starts had the ion at or beside its site, so that form and level are for an ion that has had no time to diffuse away. Parting into a neutral vacancy and a distant ion is often lower, and is estimated apart, where both were calculated. That adds the vacancy's formation energy to that of the added ion that is its cell's lowest in r²SCAN, with no interaction or barrier. Charge 0 wasn't searched, since all three traps of one electron that we tested gave it to the band in a larger cell. A hop moves the defect by over 1.5 Å, or changes which anions are bonded to each other. It keeps its charge all the way, and in r²SCAN has a barrier back of at least 0.15 eV. Ways on which the charge leaves for a band weren't aimed at, and don't count. A move of under 2.5 Å counts only if the ion both loses a metal and gains one. Changing places with an O was hardly searched. A hop may only cross the void that it's in, and leaving that can take several times as much, so the lowest doesn't show how mobile it is. Its hops were aimed at places between the film's atoms. Most leave its own site vacant, though an O may move in. Those by way of a second vacancy, which may be far lower, weren't searched. A hop's barrier is r²SCAN's highest saddle over the start, with no zero-point energy or correction for images. Where it has several, those within 0.1 eV of that one were tested too, and some lower ones, as where its prefactor is large. Its rate adds the waiting time over any of them that lengthens the wait by a quarter or more in some method. An untested one may still be the slowest. A rate is along that one way, and counts no time in any minimum but the start. A hop's end may fall further. A single hop may be undone, so these aren't the activation energies of diffusion. Climbing-image nudged elastic bands (NEBs) ran towards the likeliest neighbouring minima. A saddle was sought at each hump, and any that converged was relaxed down both sides, until saddles, or NEBs with no hump, joined the two ends, or a few rounds had run. The lowest hops found are given, with each sort of end in turn. Rates are from harmonic transition-state theory with quantum modes and no thermal expansion, times Skodje and Truhlar's tunnelling factor for a parabolic barrier. A prefactor is one saddle's rate divided by exp(−barrier/kT), so it includes the zero-point energy, which the barrier leaves out. Every method's rate has r²SCAN's prefactor, in which any other mode within 15 cm⁻¹ of zero counts as 15. The modes are the whole cell's, at the lower cutoff. Structures and charges are r²SCAN's. A way that was still unjoined after a few rounds of NEBs was dropped, unless those put it under every joined hop, in which case more were run. In, Ga and Zn count as bonded to O, F or N within 2.65, 2.35 and 2.5 Å, and to Cl within 0.35 more. Two anions are bonded within 2.1 Å, or 2.3 with Cl. A metal's count of O leaves out an added O₂. Its bond to O is broken or made if it passes that length by 0.15 Å on both sides.", "film's_making": "The film is modelled by 8 cubic, periodic and stoichiometric cells of 174 atoms, with no surface and no hydrogen of their own. A learned potential cooled each from a melt, at 10 K/ps from 1,900 to 700 K, at no pressure. r²SCAN relaxed the cells to zero pressure, though a cube keeps a shear stress of about 1 GPa, and aged them: it put a vacancy (neutral, and +2) or a proton at each O, or a hydride beside each metal atom, relaxed, undid that and relaxed again, and kept any form that was over 0.04 eV lower with no O–O or metal–metal bond. A wider search can still find lower ones. A sputtered or ALD film isn't made so, and its structure may differ.", "known_errors": "At 14 sites of seven such defects in two compositions, r²SCAN's search was repeated with about twice the starts and paths. Two, of F and Cl in an O's place, found lower starts and hadn't ended. Of the others' 14 lowest barriers, eight stayed within 0.05 eV, and six fell, by 3 to 23%, so a lower hop is often missed. Converged again in cells four times as large, in r²SCAN at the lower cutoff, 13 barriers moved by 0.06 eV (root mean square; 4% of their mean), and one of them by about 20%. Another, which moves 26 atoms, didn't converge there. At the same structures, 94 r²SCAN barriers, none of them O₂'s, differed in VASP by 0.05 eV (root mean square; 4% of their mean), and the oxide ion's by 9%. Against the RPA at the same structures, 131 barriers of F, Cl, N₂ and the oxide ion differed by 8% in r²SCAN, 4% in HSE06, 5% in DD-PBE0 and 14% in HISS (root mean squares, over their mean of 1.3 eV). These defects' prefactors weren't tested, and nor was the harmonic approximation.", "lab_check": "We know of no measured barrier or rate that is surely this defect's, so these values are unchecked.", "cell": {"atoms": "Ga60 Zn12 O102", "side_Å": 12.78, "film's_density_g/cm³": 5.2}, "site": "cell 4, site 130 (Ga3), an O that was chosen at random, apart from its cell's others", "charges": [{"charge": "+1", "start": {"it_is": "a fluoride ion", "its_anions": [{"atom": "F", "its_metals_(and_how_many_O_each_has)": "Ga at 1.91 Å (4 O), Ga at 1.91 Å (4 O)", "Bader_charge_e": -0.79}]}, "search": "18 relaxations at neighbouring places, 16 NEBs and 18 saddles, some of which may be the same", "hops": [{"hop": "F changes places with an O", "its_move_Å": 3.5, "its_metals": {"kept": "none", "lost": "Ga2", "gained": "Ga2"}, "from_its_site_at_the_start_and_the_end_Å": [0.9, 2.9], "an_O_ends_within_1_Å_of_where_it_was": true, "saddles_on_the_way": 2, "film's_change": {"furthest_move": "F by 3.50 Å", "move_over_0.5_Å": "1 F, 5 O, 2 Ga and 1 Zn", "bonds_broken": "4 Ga–O and 1 Zn–O", "bonds_made": "2 Ga–O"}, "saddle": {"its_unstable_mode_moves_most": "F", "its_anions": [{"atom": "F", "its_metals_(and_how_many_O_each_has)": "Ga at 1.84 Å (4 O)", "Bader_charge_e": -0.8}], "atoms_within_3.5_Å_of_the_moving_F_xyz": "F 0.00 0.00 0.00; Ga 0.31 -1.80 -0.21; O -1.07 -1.88 1.22; O 1.34 -1.11 -1.89; O 0.39 2.48 0.97; O -0.40 1.94 -1.84; Ga -0.72 -0.65 2.55; Zn 1.84 1.32 1.57; O -1.96 0.58 1.88; O 2.87 0.42 0.20; Ga -2.14 1.30 -1.58; Ga -1.35 2.29 1.52; Zn 2.48 0.80 -1.64; Ga -2.80 -1.13 0.61; Ga 0.00 -0.61 -3.04; O 1.97 -2.40 0.46; O -1.76 -0.25 -2.74; O 0.70 0.34 3.19; Ga 0.54 3.22 -0.75; O -0.63 -3.08 -1.19; O -3.40 0.10 -0.65", "imaginary_wavenumber_cm⁻¹": 81}, "end": {"it_is": "a fluoride ion", "its_anions": [{"atom": "F", "its_metals_(and_how_many_O_each_has)": "Ga at 1.95 Å (4 O), Ga at 1.95 Å (4 O)", "Bader_charge_e": -0.79}]}, "end_over_the_start_eV": {"r²SCAN": -0.29, "HSE06": -0.25, "DD-PBE0": -0.25, "HISS": -0.33, "HSE06, relaxed": -0.25}, "barrier_eV": {"r²SCAN": 1.39, "HSE06": 1.49, "DD-PBE0": 1.55, "HISS": 1.63, "HSE06, relaxed": 1.49}, "barrier's_range_across_methods": {"eV": 0.24, "percent_of_their_mean": 16}, "zero-point_change_eV": -0.04, "rates": {"100 °C": {"prefactor_THz": 15.0, "log10_of_the_rate_per_second": {"r²SCAN": -5.6, "HSE06": -7.0, "DD-PBE0": -7.8, "HISS": -8.8, "HSE06, relaxed": -7.0}, "range_in_decades": 3.2}, "250 °C": {"prefactor_THz": 14.0, "log10_of_the_rate_per_second": {"r²SCAN": -0.3, "HSE06": -1.2, "DD-PBE0": -1.8, "HISS": -2.5, "HSE06, relaxed": -1.3}, "range_in_decades": 2.3}, "400 °C": {"prefactor_THz": 13.0, "log10_of_the_rate_per_second": {"r²SCAN": 2.7, "HSE06": 1.9, "DD-PBE0": 1.5, "HISS": 0.9, "HSE06, relaxed": 1.9}, "range_in_decades": 1.8}}}], "barriers_of_the_other_hops_that_were_found,_in_r²SCAN_at_the_lower_cutoff_eV": [1.73, 2.26, 2.31], "notes": ["r²SCAN's search also met a minimum 0.29 eV under the start, with the defect 3.5 Å away and 9 of the atoms moved by over 0.5 Å."]}], "note_on_the_runs": "A run of rough relaxations has up to four, with the time of all and the steps of the longest.", "run_times": ["rough r²SCAN relaxations of a search, in our DFT code, 5 runs (174 atoms): 226 to 756 s each on 4 vCPUs (AMD EPYC, AMD EPYC 9755).", "rough r²SCAN bands, with their saddles and descents, in our DFT code, 16 runs (174 atoms): 519 to 3,558 s each on 4 vCPUs (AMD EPYC, AMD EPYC 9755, Intel Xeon).", "r²SCAN saddle search and single point, in our DFT code (174 atoms): 289 s on 8 vCPUs (AMD EPYC 9755).", "single points in HSE06, DD-PBE0, HISS, with the search for lower states, in our DFT code, 2 runs (174 atoms): 42 to 70 s each on one H100.", "HSE06 saddle search and single point, in our DFT code (174 atoms): 28 s on one H100.", "r²SCAN relaxation and single point, in our DFT code (174 atoms): 224 s on 8 vCPUs (AMD EPYC 9755).", "HSE06 relaxation and single point, in our DFT code (174 atoms): 21 s on one H100.", "the whole cell's rough r²SCAN force constants, by finite differences, in our DFT code, 2 runs (174 atoms): 214 to 219 s each on one H100."]}